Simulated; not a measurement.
{"title": "A radical breaks one of a surface atom's bonds (the etchant: H; the surface: 4H-SiC(0001), with one F on each top Si atom; the site: 1; the bond: to *C (a back bond); the atom's end groups: F₃; the atom's bonds to the solid: 1; the atom that the radical attacks: the reacting one; the earlier steps: 2 × F₂)", "sort": "a radical breaks one of a surface atom's bonds", "series": [{"series": "A radical breaks one of a surface atom's bonds (the surface: 4H-SiC(0001), with one F on each top Si atom; the site: 1; the bond: to *C (a back bond); the atom's end groups: F₃; the atom's bonds to the solid: 1; the atom that the radical attacks: the reacting one; the earlier steps: 2 × F₂)", "what_changes": "the etchant", "here": "H"}, {"series": "A radical breaks one of a surface atom's bonds (the etchant: H; the surface: 4H-SiC(0001), with one F on each top Si atom; the site: 1; the bond: to *C (a back bond); the atom's end groups: F₃; the atom's bonds to the solid: 1; the earlier steps: 2 × F₂)", "what_changes": "the atom that the radical attacks", "here": "the reacting one"}, {"series": "A radical breaks one of a surface atom's bonds (the etchant: H; the atom's end groups: F₃; the atom's bonds to the solid: 1; the atom that the radical attacks: the reacting one; the earlier steps: 2 × F₂; the kind of bond: one to the solid)", "what_changes": "the surface and its site", "here": "4H-SiC(0001), with one F on each top Si atom; site 1; (*C)SiF₃; bond to *C (a back bond)"}, {"series": "A radical breaks one of a surface atom's bonds (the etchant: H; the surface: 4H-SiC(0001), with one F on each top Si atom; the site: 1; the atom's end groups at first: F; the atom that the radical attacks: the reacting one; the kind of bond: one to the solid; the earlier steps' gas: F₂)", "what_changes": "the number of earlier steps on that atom", "here": "2, (*C)SiF₃, bond to *C (a back bond)"}], "method": "The structures were to be converged with r²SCAN+rVV10 on a slab, in VASP 6.6.1, after any search for them with a learned potential.", "no_result": "The step wasn't searched, since the product of the earlier step (*C)₃SiF + F₂(g) → (*C)₂SiF₂ + *CF rearranged as it relaxed. ", "run_times": ["r²SCAN+rVV10 relaxation in VASP, with the learned potential PET-MAD choosing the steps, 2 runs (120 atoms): 373 to 444 s each on 16 vCPUs (AMD EPYC).", "r²SCAN+rVV10 single point in VASP, after a rough start in RPBE, 4 runs (120 to 122 atoms): 179 to 358 s each on 32 vCPUs (AMD EPYC).", "search for the lowest product with the learned potential PET-MAD and D3(BJ), 2 runs (122 atoms): 381 to 435 s each on 16 vCPUs (AMD EPYC).", "r²SCAN+rVV10 relaxation of a molecule in VASP, with the learned potential PET-MAD choosing the steps (2 atoms): 123 s on 8 vCPUs (AMD EPYC).", "r²SCAN+rVV10 single point of a molecule in VASP, after a rough start in RPBE (2 atoms): 95 s on 8 vCPUs (AMD EPYC).", "r²SCAN+rVV10 relaxation in VASP, with the learned potential PET-MAD choosing the steps, 2 runs (122 atoms): 221 to 308 s each on 32 vCPUs (AMD EPYC, Intel Xeon)."]}